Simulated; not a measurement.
{"property": "energy of slip along a plane", "host": "InP", "host_structure": "zinc-blende", "slip": "slip by 1/2[1 1 0] on (0 0 1)", "series": ["The slip by 1/2[1 1 0] on (0 0 1) in zinc-blende crystals", "Slip in zinc-blende InP"], "definition": "It's the generalised stacking-fault energy: the excess over the perfect crystal, for each unit of area, as the crystal above a plane slips on that below. Its highest value is the unstable fault energy, and isn't a dislocation's Peierls barrier. On the straight path the atoms and the cell relax only along the normal. Its second half mirrors its first. No atom relaxes along the vector, and the plane keeps its smallest cell, so a lower route may exist. Where the plane has unlike gaps between its layers of atoms, the curve is for one of them, which the structure shows.", "method": "r²SCAN, with plane waves and PAW, in a leaning periodic cell of 14 atoms with no vacuum, and one slip plane in its 21 Å. The learned potential PET-MAD mapped 165 shifts, up to 1.5 Å to either side of the straight path. It found no route over 4% lower, and r²SCAN's top fell by under 2% when it was shaken and freed sideways. The plane waves faded out smoothly about a cutoff of 360 eV, with Gaussian smearing of 0.05 eV, and energies are taken to zero width. It was relaxed on 7×7×1 (generalised) k-points, and its energy is on 11×11×1 (generalised). The DFT code's search for lower electronic states ran on each final structure, and included magnetic ones. HSE06, PBEsol and LDA repeated the highest points as single points on r²SCAN's structures, at 300, 300 and 300 eV. The structures were scaled by 0.995 for PBEsol and 0.987 for LDA, which brings the pure host to that functional's own volume. HSE06 took the coarser mesh, and its energies add r²SCAN's change from that to the finer one. There is no spin–orbit coupling, and no vibration or temperature. Neighbours are listed out to 3.12 Å, or to 1.22 times the nearest one's distance if that is more.", "known_errors": "The energy of slip hasn't been checked against measurements. Cells half as long again moved six curves' tops by 0.3% on average. A search on a wider grid, with about four times the points, found no lower unbroken path for any of 20 curves drawn at random.", "geometry_r2SCAN": {"vector_in_the_printed_cells_ang": [0.0, 4.177, 0.0], "its_length_ang": 4.177, "gap_between_the_atomic_planes_ang": 1.477}, "straight_path": {"highest_energy_mJ_per_m2": {"r2SCAN": 1945, "HSE06": 2054, "PBEsol": 1705, "LDA": 1761}, "agreement": "The methods agree on the sign. They span 349, or 19% of their mean size.", "its_share_of_the_vector": 0.5, "steepest_slope_r2SCAN_GPa": 16.41, "curve_r2SCAN": {"share_of_the_vector": [0.062, 0.125, 0.188, 0.25, 0.312, 0.375, 0.438, 0.5], "energy_mJ_per_m2": [39.3, 162, 370, 668, 1047, 1471, 1819, 1945], "restoring_stress_GPa": [3.09, 6.31, 9.69, 13.08, 15.77, 16.14, 9.25, 0.0], "expansion_along_the_normal_ang": [0.0, -0.01, -0.02, -0.02, 0.0, 0.05, 0.16, 0.19], "gap_on_the_mesh_eV": [1.59, 1.52, 1.4, 1.17, 0.78, 0.28, 0.0, 0.0], "largest_moment_muB": [0.0, 0.0, 0.0, 0.0, 0.0, 0.0, 0.0, 0.15], "shortest_distance_across_the_plane_ang": ["P–In 2.56", "P–In 2.58", "P–In 2.62", "P–In 2.67", "P–In 2.76", "P–In 2.88", "P–In 3.05", "P–In 3.23"]}, "at_the_highest_point_r2SCAN": {"on_the_coarser_mesh_mJ_per_m2": 1951, "nearest_inequivalent_atoms": [{"element": "P", "height_ang": -3.78, "neighbours_ang": "2 In at 2.557, 2 In at 2.568", "bader_charge_e": -0.95, "moment_muB": 0.01}, {"element": "In", "height_ang": -2.29, "neighbours_ang": "2 P at 2.568, 2 P at 2.653", "bader_charge_e": 0.92, "moment_muB": 0.01}, {"element": "P", "height_ang": -0.65, "neighbours_ang": "2 In at 2.653, 4 In at 3.227", "bader_charge_e": -0.92, "moment_muB": 0.15}, {"element": "In", "height_ang": 0.65, "neighbours_ang": "2 P at 2.655, 4 P at 3.227", "bader_charge_e": 0.88, "moment_muB": 0.01}, {"element": "P", "height_ang": 2.29, "neighbours_ang": "2 In at 2.571, 2 In at 2.655", "bader_charge_e": -0.88, "moment_muB": 0.01}, {"element": "In", "height_ang": 3.79, "neighbours_ang": "2 P at 2.560, 2 P at 2.571", "bader_charge_e": 0.93, "moment_muB": 0.0}], "cell_ang": [[4.177, 0.0, 0.0], [0.0, 4.177, 0.0], [-2.088, 0.0, 20.867]], "atoms_ang": ["In 2.088 2.088 0.630", "P 2.088 0.000 2.107", "In 0.000 0.000 3.586", "P 0.000 2.088 5.061", "In 2.088 2.088 6.556", "P 2.088 0.000 8.192", "In 0.000 2.088 9.493", "P 0.000 0.000 11.133", "In 2.088 0.000 12.632", "P 2.088 2.088 14.113", "In 0.000 2.088 15.587", "P 0.000 0.000 17.066", "In 2.088 0.000 18.543", "P 2.088 2.088 20.020"]}}, "perfect_crystal_r2SCAN": {"space_group": "F-43m (216)", "unstrained_cell_to_which_the_indices_refer": {"a_ang": 5.907, "b_ang": 5.907, "c_ang": 5.907, "alpha": 90.0, "beta": 90.0, "gamma": 90.0}, "bulk_modulus_at_fixed_shape_and_sites_GPa": 68, "unstrained_gap_eV": 1.03, "atoms": [{"element": "In", "neighbours_ang": "4 P at 2.558", "bader_charge_e": 0.98}, {"element": "P", "neighbours_ang": "4 In at 2.558", "bader_charge_e": -0.98}]}, "run_times": ["r²SCAN relaxation of the perfect crystal, in the DFT code (2 atoms): 7 s on 8 vCPUs (AMD EPYC).", "a search of paths of slip on the learned potential PET-MAD (8 atoms): 29 s on 16 vCPUs (AMD EPYC).", "r²SCAN single points of the perfect crystal, in the DFT code (14 atoms): 19 s on 8 vCPUs (AMD EPYC).", "r²SCAN relaxations and single points along a slip, in the DFT code, 2 runs (14 atoms): 53 to 322 s each on 16 vCPUs (AMD EPYC).", "HSE06 single points on r²SCAN's structures, in the DFT code (14 atoms): 175 s on 16 vCPUs (Intel Xeon).", "PBEsol search for the perfect crystal's volume, in the DFT code (2 atoms): 4 s on 8 vCPUs (AMD EPYC).", "PBEsol single points on r²SCAN's structures, in the DFT code (14 atoms): 55 s on 16 vCPUs (Intel Xeon).", "LDA search for the perfect crystal's volume, in the DFT code (2 atoms): 4 s on 8 vCPUs (AMD EPYC).", "LDA single points on r²SCAN's structures, in the DFT code (14 atoms): 46 s on 16 vCPUs (Intel Xeon)."]}